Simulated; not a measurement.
{"formula": "Fr2NaHgF6", "space_group": "Fm-3m", "property": "orbital make-up of the electronic states", "method": {"name": "r²SCAN, with Löwdin's projections of the states", "program": "our DFT code", "known_error": "In our tests on 61 crystals, our DFT code and VASP agreed within 0.05 eV on a centre and 1 point on a share nine times in ten, but another choice of orbitals often changes a share by 10 to 60% of itself, and typically moves a centre by 0.1 eV, or by 0.3 for an early metal's d and 0.7 for a metal's p."}, "notes": ["Our DFT code projects the states on free atoms' orbitals, made orthogonal by Löwdin's method, and our own script averages over energy, so counts and shares are approximate.", "A shell's centre is the mean energy of the middle 80% of its filled states, over all its element's atoms, and its marks are the means around their 10% and 90% points. Its count includes its share of the bonds, so a formally empty shell has one too.", "What a shell has below the lowest energy that is counted, as in the 2s bands of N, O and F, is left out, so its count can be short.", "Energies are from the Fermi level, and states are counted down to −12 eV, or −17 for Hg 5d. A shell may have gaps between its marks, so its centre is a mean and needn't be a level. Weight in a distant band can pull a mark far out, and the centre too.", "Densities of states are of both spins, and are converged to about 5%, except beside narrow peaks and in dips. Those at the Fermi level are averaged over about 0.1 eV, so beside a steep edge they take in its tail.", "The empty d shell of Fr isn't projected on, though those of Ca, Sr and Ba are. So the other atoms' figures take in part of that weight, and can read up to about a fifth higher than they would beside one of those three.", "The rest of the states lies in shells that aren't named, such as most elements' outer s, or in no orbital, as between the atoms. Most metals' empty p shells aren't projected on, so their neighbours' counts and shares take in part of that weight.", "These states are calculated without spin–orbit coupling, which would split Hg 5d.", "The remaining notes are on the crystal's structure and ground state.", "Nearly all the compounds of Fr from which the hull is built are copies of like elements' compounds, so a missing competing phase is likelier than usual.", "Without a U, r²SCAN can turn an insulating oxide or halide with moments into a metal.", "r²SCAN can give a metal moments that are too large, or that the real one lacks, and can choose the wrong order."], "caution": "The crystal's structure or ground state is in some doubt; see the notes after the results.", "values": {"filled_shells": {"Hg 5d": {"electrons_per_atom": 9.6, "centre_eV": -5.03, "lower_mark_eV": -6.0, "upper_mark_eV": -1.5}, "F 2p": {"electrons_per_atom": 5.7, "centre_eV": -2.11, "lower_mark_eV": -4.5, "upper_mark_eV": -1.2}}, "states_at_the_fermi_level_per_eV_per_atom": 0.66, "mean_states_per_eV_per_atom_in_ranges_from_the_fermi_level": {"−1.5 to 0 eV": 0.65, "−0.3 to 0 eV": 0.35, "0 to 0.3 eV": 0.3, "0 to 1.5 eV": 0.061}, "shares_at_the_fermi_level_percent": {"F 2p": 70, "Hg 5d": 28, "the rest": 1}, "states_at_the_fermi_level_per_eV_per_atom_of_its_element": {"Hg 5d": 1.87, "F 2p": 0.77}}, "structure": {"cell": {"a": 9.083}, "sites": [["Fr", "8c", 0.25, 0.25, 0.25], ["Na", "4a", 0, 0, 0], ["Hg", "4b", 0.5, 0.5, 0.5], ["F", "24e", 0.2578, 0, 0]], "relaxed_in": "r²SCAN", "starting_structure": "a guess, made by putting other elements into another crystal's structure, with its cell estimated from like compounds, by learned potentials and a fit to DFT's volumes"}, "ground_state": {"method": "r²SCAN", "program": "our DFT code", "energy_above_hull_meV_per_atom": 0, "magnetic_order": "ferromagnetic"}, "notes_on_the_results": {"notes": ["Within 1.5 eV of the Fermi level the density of states, per eV and atom and averaged over about 0.1 eV, is highest (2.43) at −1.45 eV. It stays above half of that from −2.08 to −1.23 eV, which reaches beyond those 1.5 eV. Within 1.5 eV of the Fermi level it is lowest (0.000) at the upper end of that range.", "The remaining notes are on the crystal's structure and ground state.", "The Hg ions lie on a symmetry axis and, by a rough count from the net moment, may have their d level partly filled. Uniform strains that split it led to no clearly lower state, but no run started from a Jahn–Teller distortion that alternates from ion to ion. So r²SCAN could have missed a gap that needs such a distortion, or an order of the orbitals or charges."]}, "run_times": {"this_property": ["Our DFT code, r²SCAN single point with density of states (10 atoms, 7×7×7 k-mesh, 13×13×13 k-mesh for the density of states, spin-polarised): 20 s on 16 vCPUs (Intel Xeon)."]}}